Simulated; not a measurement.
{"property": "segregation of a dopant, solute or vacancy to a planar fault", "host": "BN", "host_structure": "zinc-blende", "fault": "intrinsic stacking fault on (1 1 1)", "guest": "Cd on a site of B, at a charge of −1", "series": ["Guests on sites of B at the intrinsic stacking fault on (1 1 1) in zinc-blende BN"], "definition": "A segregation energy is that of the cell with the guest at a site, less that with it at the reference, 10.7 Å from the fault's middle. A negative one means that the fault binds the guest. The cell has a uniform background of opposite charge, and no free carriers. The record is for this charge alone, which needn't be the stable one. The fault is polar: in r²SCAN an electron's potential energy steps by +0.083 eV across it, as the height rises towards the cation face. So a negative guest lies 0.083 eV higher anywhere above the fault, until free carriers screen the step. Its energies are shifted to count from the crystal on the other side, with the repeated cell's own field taken out. Every method takes r²SCAN's step, so they agree more than they otherwise would.", "method": "r²SCAN, with plane waves and PAW, in a fixed periodic cell of 264 sites, in which the faults lie 23 Å apart and the guest 8.8 Å from its images. The learned potential PET-MAD, which knows no charge, relaxed 24 starts, with the guest or its neighbours pushed off each site. r²SCAN relaxed every atom, from each ideal site, shaken and without symmetry. The plane waves faded out smoothly about a cutoff of 510 eV, with Gaussian smearing of 0.01 eV, and energies are taken to zero width. The k-mesh was 3×3×1, shifted off Γ. The DFT code's search for lower electronic states ran on each final structure, and included magnetic ones. HSE06 and PBEsol repeated the main sites as single points on r²SCAN's structures, at 480 and 480 eV. The structures were scaled by 0.999 for PBEsol, which brings the pure host to that functional's own volume. There is no spin–orbit coupling, and no vibration or temperature. Neighbours are listed out to 1.91 Å, or to 1.22 times the nearest one's distance if that is more.", "known_errors": "No segregation energy has been checked against a measurement. Wider or longer cells moved ten guests' energies by 0.003 eV (3%) on average, and at most by 0.019. A search with about three times the starts, and harder shakes, changed one of 32 cases drawn at random by over 0.01 eV: an interstitial H, by 0.08. None of those guests had a lone pair.", "segregation_energy_on_the_site_nearest_the_fault's_middle_eV": {"r2SCAN": -0.56, "HSE06": -0.538, "PBEsol": -0.495}, "agreement": "The methods agree on the sign. They span 0.065, or 12% of their mean size.", "sites": [{"height_ang": 0.26, "segregation_energy_eV": {"r2SCAN": -0.56, "HSE06": -0.538, "PBEsol": -0.495}, "r2SCAN": {"without_the_guest": {"stacking": "hexagonal", "neighbours_ang": "3 N at 1.566, 1 N at 1.574", "bader_charge_e": 2.26}, "neighbours_ang": "1 N at 1.933, 3 N at 1.962", "move_off_the_site_ang": 0.03, "bader_charge_e": 1.11, "gap_on_a_mesh_that_misses_the_band_edges_eV": 4.0}}, {"height_ang": -1.84, "segregation_energy_eV": {"r2SCAN": -0.187, "HSE06": -0.183, "PBEsol": -0.175}, "r2SCAN": {"without_the_guest": {"stacking": "hexagonal", "neighbours_ang": "3 N at 1.564, 1 N at 1.575", "bader_charge_e": 2.26}, "neighbours_ang": "1 N at 1.932, 3 N at 1.940", "move_off_the_site_ang": 0.02, "bader_charge_e": 1.08, "gap_on_a_mesh_that_misses_the_band_edges_eV": 3.97}}, {"height_ang": 2.36, "segregation_energy_eV": {"r2SCAN": -0.276}, "r2SCAN": {"without_the_guest": {"stacking": "cubic", "neighbours_ang": "4 N at 1.564", "bader_charge_e": 2.27}, "neighbours_ang": "1 N at 1.934, 3 N at 1.959", "move_off_the_site_ang": 0.02, "bader_charge_e": 1.11, "gap_on_a_mesh_that_misses_the_band_edges_eV": 3.98}}, {"height_ang": -3.93, "segregation_energy_eV": {"r2SCAN": 0.045}, "r2SCAN": {"without_the_guest": {"stacking": "cubic", "neighbours_ang": "4 N at 1.563", "bader_charge_e": 2.26}, "neighbours_ang": "4 N at 1.936", "move_off_the_site_ang": 0.01, "bader_charge_e": 1.08, "gap_on_a_mesh_that_misses_the_band_edges_eV": 4.01}}, {"height_ang": -10.18, "segregation_energy_eV": {"r2SCAN": 0.0}, "r2SCAN": {"without_the_guest": {"stacking": "cubic", "neighbours_ang": "4 N at 1.563", "bader_charge_e": 2.26}, "neighbours_ang": "4 N at 1.938", "move_off_the_site_ang": 0.02, "bader_charge_e": 1.08, "gap_on_a_mesh_that_misses_the_band_edges_eV": 4.24}}, {"height_ang": 10.7, "role": "the reference", "stands_at_eV": 0.082, "r2SCAN": {"without_the_guest": {"stacking": "cubic", "neighbours_ang": "4 N at 1.563", "bader_charge_e": 2.26}, "neighbours_ang": "4 N at 1.938", "move_off_the_site_ang": 0.02, "bader_charge_e": 1.08, "gap_on_a_mesh_that_misses_the_band_edges_eV": 4.22}}], "clean_fault_r2SCAN": {"energy_mJ_per_m2": 208, "expansion_along_the_normal_ang": 0.037, "volume_for_each_site_ang3": 5.89}, "perfect_crystal_r2SCAN": {"space_group": "F-43m (216)", "unstrained_cell_to_which_the_indices_refer": {"a_ang": 3.61, "b_ang": 3.61, "c_ang": 3.61, "alpha": 90.0, "beta": 90.0, "gamma": 90.0}, "bulk_modulus_at_fixed_shape_and_sites_GPa": 391, "unstrained_gap_eV": 5.0}, "structures_r2SCAN": {"about": "The atoms are those nearest the guest, in Å from it, with z along the fault's normal.", "cell_ang": [[7.657, -4.421, 0.0], [0.0, 8.842, 0.0], [0.0, 0.0, 22.962]], "at_a_height_of_0.26_ang": ["Cd 0.000 0.000 0.000", "N 0.000 0.000 1.933", "N -1.585 -0.915 -0.707", "N 0.000 1.830 -0.707", "N 1.585 -0.915 -0.707", "B 1.266 2.284 -0.069", "B 2.611 -0.046 -0.069", "B -1.345 -2.238 -0.069", "B 1.345 -2.238 -0.069", "B -2.611 -0.046 -0.069", "B -1.266 2.284 -0.069", "B -1.281 -0.740 2.157", "B 0.000 1.479 2.157", "B 1.281 -0.740 2.157", "N 0.000 0.000 -2.658", "B -1.345 -0.776 -2.171", "B 0.000 1.553 -2.171", "B 1.345 -0.776 -2.171"], "at_the_reference": ["Cd 0.000 0.000 0.000", "N 0.000 0.000 1.936", "N 1.573 0.908 -0.679", "N 0.000 -1.816 -0.679", "N -1.573 0.908 -0.679", "B -1.278 -0.738 2.151", "B 1.278 -0.738 2.151", "B 0.000 1.475 2.151", "B 1.342 2.239 -0.055", "B 2.610 0.042 -0.055", "B -1.268 -2.281 -0.055", "B 1.268 -2.281 -0.055", "B -2.610 0.042 -0.055", "B -1.342 2.239 -0.055", "B 1.338 0.773 -2.142", "B 0.000 -1.545 -2.142", "B -1.338 0.773 -2.142"]}, "run_times": ["r²SCAN relaxation of the perfect crystal, in the DFT code (2 atoms): 6 s on 8 vCPUs (AMD EPYC).", "r²SCAN relaxation of a fault, with single points of it and of the perfect crystal, in the DFT code, 2 runs (22 to 46 atoms): 34 to 106 s each on 16 vCPUs (AMD EPYC).", "a search of a guest's sites and forms on the learned potential PET-MAD (264 atoms): 237 s on 16 vCPUs (Intel Xeon).", "r²SCAN runs of the wide cell without a guest, in the DFT code, 2 runs (264 atoms): 46 to 66 s each on 16 vCPUs (AMD EPYC, Intel Xeon).", "r²SCAN relaxation and single point of a guest at one site, in the DFT code, 6 runs (264 atoms): 223 to 605 s each on 16 vCPUs (AMD EPYC, Intel Xeon).", "HSE06 single points on r²SCAN's structures, in the DFT code (264 atoms): 53 s on one H100.", "PBEsol search for the perfect crystal's volume, in the DFT code (2 atoms): 4 s on 8 vCPUs (AMD EPYC).", "PBEsol single points on r²SCAN's structures, in the DFT code, 3 runs (264 atoms): 125 to 229 s each on 16 vCPUs (AMD EPYC 9755, Intel Xeon)."]}